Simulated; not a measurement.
{"formula": "Ni6Zn5Ge", "space_group": "Immm", "property": "Bader charges", "method": {"name": "r²SCAN, with Bader's analysis of the density", "program": "our DFT code", "known_error": "In our tests on over 100 crystals, our DFT code's and VASP's mean charges of an element differed by 0.01 e in the median, and by about 0.3 e at most, in perchlorates, where our DFT code's match a calculation with all the electrons."}, "notes": ["A Bader charge is not an oxidation state: in a salt it's usually smaller, and in an alloy it also counts how the atoms share the space.", "Our own script averages the atoms' charges, and gives any maximum of the density on a bond between two like atoms of a non-metal or metalloid to those atoms.", "Electrons between the atoms, as in an electride, count as an atom's unless the density has a maximum there."], "values": {"mean_charges_e": {"Ni": -0.22, "Zn": 0.25, "Ge": 0.05}, "mean_basin_volumes_Å3": {"Ni": 11.9, "Zn": 11.2, "Ge": 13.0}}, "structure": {"cell": {"a": 3.793, "b": 6.516, "c": 11.326}, "sites": [["Ni", "4g", 0, 0.2673, 0], ["Ni", "8l", 0, 0.2411, 0.3363], ["Zn", "2b", 0, 0.5, 0.5], ["Zn", "4i", 0, 0, 0.1611], ["Zn", "4j", 0.5, 0, 0.3218], ["Ge", "2c", 0.5, 0.5, 0]], "relaxed_in": "r²SCAN", "starting_structure": "a guess, made by putting other elements into another crystal's structure, and relaxing or resizing it with learned potentials"}, "ground_state": {"method": "r²SCAN", "program": "our DFT code", "energy_above_hull_meV_per_atom": 0, "magnetic_order": "none"}, "run_times": {"this_property": ["Our DFT code, r²SCAN single point with Bader charges (12 atoms, 648 k-points): 75 s on 4 vCPUs (AMD EPYC)."]}}